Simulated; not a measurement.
{"reaction": "RhH(CO)3 + HBr → RhH2Br(CO)3", "what": "Oxidative addition in the gas: the metal inserts into the Br–H bond of HBr.", "about": "One reaction of two uncharged molecules in the gas. The first is a precursor for atomic layer or chemical vapour deposition, a fragment of one or the product of its earlier exchanges, and the other a co-reactant, etchant, by-product or radical that it may meet. Such reactions run where doses overlap, and are only analogues of those on a surface. The reaction was listed by rule, so the same pair may react faster in another way, and its molecules may never have been made. Each is taken as a monomer, though some, such as BH3 and many of Al's, dimerise. Formulas show which atoms are joined, and no multiple bonds.", "method": {"program": "PySCF 2.15.1, in Gaussian basis sets with density fitting. Elements beyond Kr have scalar-relativistic core potentials, and lighter ones no relativity.", "search": "The learned potential OrbMol-v2 searched each molecule's shapes, conformers and spins. It sought the path from random guesses with the bonds half made, and by drawing the free molecules together, and followed each saddle down on both sides. Isomers of one complex are taken to interconvert freely.", "structures": "The lowest few forms of each molecule and the lowest path's saddles were relaxed in ωB97X-D3(BJ), in def2-TZVP with def2-SVP on C and H. So were that path's intermediates, and the reactants' complex and the deepest one where the potential binds them by over 34 kJ/mol, in one whole spin. That functional also gave the harmonic vibrations (by finite differences), the dipoles, the Mayer bond orders and the Hirshfeld charges, whose free atoms are spherical, spin-restricted Hartree–Fock ones.", "energies": "Single points on those structures in def2-TZVPD, with no counterpoise correction. ωB97M-V is the main method, and each molecule has the spin that is lowest in it. Open shells are unrestricted, and so is a singlet saddle, pair's complex or molecule with a partly filled d shell, where ωB97X-D3(BJ) finds that lower. Those states were tested for stability only in that functional, from which the others start. The d⁰ molecules of Cr, Ru and Os were tested too, unless a doubt says otherwise, but are taken as open shells only where all four functionals prefer that by 8 kJ/mol or more, since exact exchange favours it. Other singlet molecules are restricted and untested. r²SCAN has no exact exchange, and usually puts barriers too low. Spin–orbit coupling is left out, but for the levels of free O, OH and halogen atoms, which are from separate first-order PBE0 runs in our DFT code.", "CCSD(T)": "On restricted Hartree–Fock orbitals with a frozen core, in def2-TZVPP, plus MP2's change on going to def2-QZVPP. It isn't extrapolated to a complete basis. Transition metals' outer s and p shells, and the d shells of Ga to Br and In to I, are correlated in these valence bases with no counterpoise correction, which overbinds their saddles and complexes (by up to 26 kJ/mol, or 39%, in a few tests in MP2).", "thermal_terms": "Ideal gases at 1 bar, of rigid rotors with unscaled harmonic vibrations, each in one conformer. The entropy of modes under about 100 cm⁻¹ is damped by Grimme's formula. All the methods share these terms.", "rates": "Transition-state theory from the free reactants over each saddle, with Eckart's tunnelling. That is in series with their meeting, as hard spheres 5 Å across, and with the products' parting, by detailed balance with such a meeting (or for a single product, with its falling apart at kT/h). They're forward rates, in the limit of high pressure, with any complex in a steady state. An error of 10 kJ/mol changes one eightfold at 300 °C. The shared entropies' error can be tenfold too, and isn't in the spread."}, "known_errors": ["Against measurements on small molecules, ωB97M-V missed three of our five marks. Its reaction enthalpies are off by 7 kJ/mol on average (8%) in 27 cases with no transition metal, which passed, and by 20 (24%) in 14 with one, which missed. Its 16 rates of abstraction are off threefold on average, which passed. Its 12 other rates are off twentyfold, and their changes between like cases by 106%, which missed. The worst are its only two of transition metals: Ti(NMe2)4 with NH3 is ten million times too slow, for no known reason, and Fe(CO)4 with H2, which changes spin, 20,000 times too fast. Its 20 activation energies are off by 7 kJ/mol (42%), which missed. In that order CCSD(T), which lacks that Ti case, is off by 6%, 16%, elevenfold, eightfold and 21%. Four more cases have no calculated rate. Nearly all the rates are of silanes and germanes, and none is of Mo, W, Ru, Rh or Ir, nor of an exchange between centres, a silylation, an addition to an oxo or a transfer of O.", "In 47 random cases with a rate, most of them small, a separate search from other random starts gave one over ten times higher in 1 (2%), by 300,000 times, and over ten times lower in 2.", "DFT refines only the potential's lowest saddle for a stage, unless that fails. "], "molecules": {"RhH(CO)3": {"spin": "singlet", "charges_e": ["Rh +0.07"], "dipole_D": 0.82, "symmetry_number": 2}, "HBr": {"spin": "singlet", "reacting_bonds": ["Br–H 1.42 Å, order 0.99"], "charges_e": ["Br -0.10"], "dipole_D": 0.95, "symmetry_number": 1}, "RhH2Br(CO)3": {"spin": "singlet", "reacting_bonds": ["Rh–Br 2.54 Å, order 0.82", "Rh–H 1.56 Å, order 0.83"], "charges_e": ["Rh +0.23"], "dipole_D": 4.41, "symmetry_number": 1}}, "the_parted_bond_in_the_product": "Br–H 3.03 Å, order 0.00", "reaction_enthalpy_at_298_K_kJ_mol": {"ωB97M-V": -64.0, "PW6B95-D3(BJ)": -48.6, "PBE0-D3(BJ)": -55.9, "r²SCAN-D4": -64.6, "CCSD(T)": -61.0, "range": "16.0 kJ/mol, 27% of their mean size", "signs": "agree"}, "of_which_zero_point_kJ_mol": 12.9, "reaction_entropy_at_298_K_J_mol_K": -149.4, "ωB97M-V_reaction_free_energy_at_1_bar_kJ_mol": {"100 °C": -7.7, "200 °C": 8.0, "300 °C": 23.7, "400 °C": 39.4}, "paths": [{"whole_spin": "singlet", "tries": 192, "path": "The lowest found. A lower one may exist.", "stages": [{"saddle_between": "the reactants' complex and the product, by descents in DFT", "imaginary_mode_cm-1": "376i", "enthalpy_over_the_free_reactants_at_298_K_kJ_mol": {"ωB97M-V": 14.6, "PW6B95-D3(BJ)": 19.5, "PBE0-D3(BJ)": 8.1, "r²SCAN-D4": -4.4, "CCSD(T)": 8.1, "range": "23.9 kJ/mol, 218% of their mean size", "signs": "differ"}, "of_which_zero_point_kJ_mol": 3.0, "entropy_at_298_K_J_mol_K": -141.7, "parting": ["Br–H 1.67 Å, order 0.50"], "forming": ["Rh–Br 2.62 Å, order 0.55", "Rh–H 1.70 Å, order 0.41"], "charge_on_the_first_reactants_atoms_e": 0.12, "structure_Å": "Rh 0.00 0.00 0.00; C 0.22 0.08 -1.88; O 0.38 0.16 -3.00; C -2.00 -0.21 0.05; O -3.12 -0.36 0.07; C 0.18 1.69 1.08; O 0.36 2.66 1.63; H 1.56 0.09 -0.08; Br 0.33 -1.98 1.69; H 0.27 -1.67 0.04"}]}], "rates": {"°C": [100, 200, 300, 400], "log10_rate_constant_cm3_per_molecule_and_s": {"ωB97M-V": [-15.9, -15.3, -15.0, -14.7], "PW6B95-D3(BJ)": [-16.6, -15.9, -15.4, -15.0], "PBE0-D3(BJ)": [-15.0, -14.6, -14.4, -14.2], "r²SCAN-D4": [-13.3, -13.3, -13.2, -13.2], "CCSD(T)": [-15.0, -14.6, -14.4, -14.2], "range": [3.3, 2.6, 2.2, 1.8]}, "ωB97M-V_log10_chance_per_collision": [-6.3, -5.8, -5.5, -5.3], "ωB97M-V_limited_at_300_°C_by": "a saddle", "ωB97M-V_tunnelling_factor_at_the_highest_saddle": [1.1, 1.1, 1.0, 1.0]}, "doubts": ["A single product has to lose its energy in collisions, so at a reactor's low pressure the rate can be far lower, or the product may fall apart in another way."], "run_times": ["search over shapes, conformers and spins, with the learned potential OrbMol-v2, 3 runs (2 to 10 atoms): 14 to 41 s each on 4 vCPUs (AMD EPYC, Intel Xeon).", "ωB97X-D3(BJ) relaxations and vibrations, and single points in four functionals, in PySCF (8 atoms): 1,799 s on 16 vCPUs (Intel Xeon).", "ωB97X-D3(BJ) relaxations and vibrations, and single points in four functionals, in PySCF (2 atoms): 10 s on 4 vCPUs (AMD EPYC).", "ωB97X-D3(BJ) relaxations and vibrations, and single points in four functionals, in PySCF (10 atoms): 637 s on 8 vCPUs (AMD EPYC).", "search for a reaction's path, with the learned potential OrbMol-v2, 2 runs (10 atoms): 239 to 316 s each on 16 vCPUs (AMD EPYC).", "ωB97X-D3(BJ) saddle search and vibrations, and single points in four functionals, in PySCF (10 atoms): 1,830 s on 8 vCPUs (AMD EPYC).", "CCSD(T) in a triple-zeta basis, and MP2 in that and a quadruple-zeta one, in PySCF, 3 runs (8 to 10 atoms): 935 to 3,355 s each on 16 vCPUs (AMD EPYC).", "CCSD(T) in a triple-zeta basis, and MP2 in that and a quadruple-zeta one, in PySCF (2 atoms): 6 s on 4 vCPUs (AMD EPYC)."]}